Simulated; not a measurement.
{"property": "nucleation of a metal on a surface: a small cluster", "metal": "Ru", "atoms": 3, "substrate": "bare Si₀.₅Ge₀.₅(100), with buckled dimers (p(2×2))", "series": ["Ru clusters on bare Si₀.₅Ge₀.₅(100), with buckled dimers (p(2×2)), by the number of atoms", "Clusters of 3 atoms on bare Si₀.₅Ge₀.₅(100), with buckled dimers (p(2×2)), by the metal", "Clusters of 3 Ru atoms, by the substrate"], "slab": "The slab was cut from the bulk crystal, with 7 atomic layers and an H-capped back. The lowest 2 layers and their H are held. Its cell has 72 atoms. The alloy is one random arrangement, with each layer half Ge and every dimer Si–Ge, whereas Ge gathers at a real face.", "method": "Plane-wave PAW DFT, with a dipole correction, a 2×2 k-mesh shifted off Γ and 0.03 eV of Gaussian smearing, from which the energies are extrapolated to none. r²SCAN+rVV10 (cutoff 510 eV) chose the structures. PBEsol (510 eV) and rev-vdW-DF2 (510 eV) relaxed those again wherever they give a value, with no wider search. All are on r²SCAN+rVV10's lattice. In the DFT code each final energy had a search for lower electronic states with collinear spins, which doesn't try every magnetic order. There is no spin–orbit, zero-point or thermal term, and no vibrations were calculated. The free atom is in each method's lowest state, which needn't be the real atom's.", "search": "The learned potentials PET-MAD-S v1.6.0 and PET-OMat-S v1.0.0 (with D3) and a third one relaxed 594 random, grown and altered starts, some of them as deep as the lone adatom, and any that split or came within 4.3 Å of its periodic image was dropped. r²SCAN+rVV10 at 450 eV on a 1×1 k-mesh shifted off Γ began to relax 16 of their low structures, and went on with 3, of which 2 had the full settings. A potential also chose some of the relaxations' steps, but every structure here ends on DFT's own forces (at most 0.06 eV/Å, or 0.08 in the other relaxed methods). The lone adatom was relaxed from a structure that another search had found.", "definitions": "On the learned potentials most of this metal's clusters break bonds of this surface, so flat and heaped ones aren't compared. The energies are of the lowest structure that was met by relaxing clusters onto the surface, and include any reaction, so the binding against free atoms is only a lower bound. A positive binding is a gain.", "known_errors": "This method missed our own marks against measurements. In r²SCAN+rVV10, dimers' binding on metals had a median error of 47% (0.09 eV; always guessing the measured median gives 34%), too strong in 6 of 14, with the right sign in 10 of 11 changes over 0.1 eV. Lone atoms' binding, nearly all on metals, had a median error of 26% (0.53 eV; always guessing the measured median gives 15%), too strong in 21 of 26, with the right sign in 48 of 62 changes over 0.1 eV. Whether the flat cluster of six is the lower gave the observed wetting in 50 of 59 pairs, and wrongly said 'wets' in 9 and 'does not wet' in 0, while guessing that metals alone are wetted gets 50. No nitride, silica or passivated face was among these. A search of twice the effort from another seed, on 5 random pairs of this sort, ended over 0.1 eV lower for 3 of 10 structures and as much higher for 1 (by at most 0.6 eV, or 4% of that one's binding against free atoms).", "doubts": ["Some of these results are doubtful; see the notes after them."], "energies_eV": {"binding per atom, against lone adatoms": {"r²SCAN+rVV10": -0.49, "PBEsol": -0.55, "rev-vdW-DF2": -0.37}, "energy per atom over the bulk metal": {"r²SCAN+rVV10": 0.39, "PBEsol": 0.25, "rev-vdW-DF2": 0.46}, "binding per atom, against free atoms": {"r²SCAN+rVV10": 6.28, "PBEsol": 7.52, "rev-vdW-DF2": 6.7}}, "agreement_on_the_sign": {"binding per atom, against lone adatoms": "all 3 methods agree"}, "structures_in_r²SCAN+rVV10": {"surface_cell_ang": [[11.07, 0.0], [0.0, 11.07]], "lowest": {"shape": "planar", "distances_between_neighbours_ang": [2.68, 2.72, 2.74], "each_atom's_nearest_in_the_slab_ang": ["Si 2.39, Si 2.42, Ge 2.47, Si 2.50, Si 2.56, Ge 2.61", "Ge 2.37, Ge 2.44, Ge 2.45, Si 2.61, Si 2.62, Ge 2.65", "Si 2.31, Si 2.34, Si 2.43, Ge 2.54, Ge 2.59"], "heights_over_the_clean_slab's_highest_atom_but_H_ang": [-1.96, -1.48, -3.17], "slab_bonds_parted": {"Ge–Ge": 2, "Ge–Si": 1, "Si–Si": 1}, "largest_move_of_a_slab_atom_but_H_ang": 2.39, "bader_charge_e": -1.65, "atoms'_Hirshfeld_moments_muB": [0.0, 0.0, 0.0], "moment_of_the_cell_muB": 0.0, "highest_filled_and_lowest_empty_level_on_the_mesh_from_the_vacuum_eV": [-4.79, -4.46], "binding_within_the_cluster_lifted_off_and_frozen_eV": 5.19, "binding_of_that_frozen_cluster_to_the_slab_eV": 13.65, "distance_to_its_periodic_image_ang": 8.5, "atoms_from_its_middle_ang": ["Ru -1.29 0.89 0.24", "Ru 1.33 0.34 0.72", "Ru -0.04 -1.23 -0.96"], "nearest_slab_atoms_ang": ["Si -0.64 -1.29 1.27", "Si 0.57 -3.48 -0.84", "Ge 0.78 2.33 -0.45", "Si -2.43 -1.05 -0.56", "Si -3.67 0.94 0.67", "Ge 3.17 -0.54 -0.61", "Ge 2.03 0.54 3.07", "Ge -0.93 0.86 -2.20", "Ge 2.01 -2.03 -2.24", "Si -0.45 0.53 2.64", "Ge -1.31 3.45 0.88", "Ge 2.51 2.50 1.69", "Si 0.44 -0.69 -3.57", "Ge -2.46 2.04 2.52"]}}, "lone_adatom": {"binding_against_the_free_atom_eV": {"r²SCAN+rVV10": 6.77, "PBEsol": 8.07, "rev-vdW-DF2": 7.08}, "in_r²SCAN+rVV10": {"each_atom's_nearest_in_the_slab_ang": ["Si 2.32, Si 2.43, Si 2.45, Ge 2.53, Si 2.56, Ge 2.56"], "heights_over_the_clean_slab's_highest_atom_but_H_ang": [-2.03], "slab_bonds_parted": {"Ge–Si": 1}, "largest_move_of_a_slab_atom_but_H_ang": 1.06, "bader_charge_e": -0.7, "atoms'_Hirshfeld_moments_muB": [0.0], "moment_of_the_cell_muB": 0.0, "highest_filled_and_lowest_empty_level_on_the_mesh_from_the_vacuum_eV": [-4.88, -4.59]}}, "free_atom's_unpaired_electrons": {"r²SCAN+rVV10": 4.0, "PBEsol": 4.0, "rev-vdW-DF2": 4.0, "HSE06+D3(BJ)": 4.0}, "bulk_metal_cohesive_energy_eV": {"r²SCAN+rVV10": 6.67, "PBEsol": 7.77, "rev-vdW-DF2": 7.16}, "clean_slab_in_r²SCAN+rVV10": {"band_edges_from_the_vacuum_on_a_2x2_mesh_through_Gamma_eV": [-5.27, -4.82]}, "other_runs": "Those of the lone adatom, the clean slab and the other references are in this pair's record of two atoms, and each smaller cluster's in its own.", "notes_on_the_results": {"doubts": ["The lone adatom lies 2.0 Å below the slab's highest atom but H, and so in the surface or a hollow of it.", "An atom of the lowest cluster of 2 lies 2.0 Å below the slab's highest atom but H, and so in the surface or a hollow of it.", "An atom of the lowest cluster lies 3.2 Å below the slab's highest atom but H, and so in the surface or a hollow of it.", "The cluster that the energies use lies wholly beneath the slab's top layer, so they say nothing of how the metal binds to this surface or wets it.", "On the learned potentials, bonds of the slab parted under 97% of the clusters of four that were let down on it. Such structures are many, so a lower one may well have been missed, for the lone adatom too.", "The program questioned the state or energy of the lone adatom in HSE06+D3(BJ) (dispersion_reference_change) and the clean slab in HSE06+D3(BJ) (dispersion_reference_change)."]}, "run_times": ["relaxations with a learned potential, and not DFT, 2 runs (75 atoms): 8 to 19 s each on one shared H100.", "search for a cluster's structures on the learned potential PET-MAD-S v1.6.0 (75 atoms): 885 s on 8 vCPUs (Intel Xeon).", "search for a cluster's structures on the learned potential PET-OMat-S v1.0.0 (75 atoms): 656 s on 8 vCPUs (Intel Xeon).", "r²SCAN+rVV10 points of a first look at a cluster, in the DFT code, 6 runs (75 atoms): 187 to 778 s each on 8 vCPUs (AMD EPYC, AMD EPYC 9755, Intel Xeon).", "r²SCAN+rVV10 points of a first look at a cluster (first steps chosen on PET-MAD-S v1.6.0, corrected to them), in the DFT code (75 atoms): 513 s on 8 vCPUs (Intel Xeon).", "r²SCAN+rVV10 points of a first look at a cluster (first steps chosen on PET-OMat-S v1.0.0, corrected to them), in the DFT code (75 atoms): 1,475 s on 8 vCPUs (Intel Xeon).", "r²SCAN+rVV10 points that relax a cluster (first steps chosen on PET-OMat-S v1.0.0, corrected to them), in the DFT code (75 atoms): 139 s on 8 vCPUs (AMD EPYC 9755).", "r²SCAN+rVV10 points that relax a cluster, with the search for lower states (first steps chosen on PET-OMat-S v1.0.0, corrected to them), in the DFT code (75 atoms): 399 s on 16 vCPUs (AMD EPYC).", "search for a cluster's structures at the lone adatom's depth, on the learned potential PET-MAD-S v1.6.0, 2 runs (75 atoms): 90 to 127 s each on 16 vCPUs (AMD EPYC).", "search for a cluster's structures at the lone adatom's depth, on the learned potential PET-OMat-S v1.0.0, 2 runs (75 atoms): 77 to 114 s each on 16 vCPUs (AMD EPYC).", "r²SCAN+rVV10 points of a first look at a cluster (first steps chosen on PET-MAD-S v1.6.0, corrected to them), in the DFT code, 4 runs (75 atoms): 23 to 30 s each on one H100.", "r²SCAN+rVV10 points of a first look at a cluster (first steps chosen on PET-OMat-S v1.0.0, corrected to them), in the DFT code, 4 runs (75 atoms): 22 to 27 s each on one H100.", "r²SCAN+rVV10 points that relax a cluster (first steps chosen on PET-OMat-S v1.0.0, corrected to them), in the DFT code (75 atoms): 15 s on one H100.", "r²SCAN+rVV10 points that relax a cluster (first steps chosen on PET-MAD-S v1.6.0, corrected to them), in the DFT code (75 atoms): 17 s on one H100.", "r²SCAN+rVV10 points that relax a cluster, with the search for lower states (first steps chosen on PET-OMat-S v1.0.0, corrected to them), in the DFT code (75 atoms): 32 s on one H100.", "PBEsol points that relax a cluster, with the search for lower states (first steps chosen on PET-OMat-S v1.0.0, corrected to them), in the DFT code (75 atoms): 27 s on one H100.", "rev-vdW-DF2 points that relax a cluster, with the search for lower states (first steps chosen on PET-OMat-S v1.0.0, corrected to them), in the DFT code (75 atoms): 28 s on one H100.", "r²SCAN+rVV10 single points of a cluster lifted off its slab, with the search for lower states, in the DFT code (3 atoms): 16 s on one H100."]}